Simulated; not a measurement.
{"reaction": "Pt(MeCp)(CH3)3 + CH3 → Pt(cyclo[C(CH2)CHCHCHCH])(CH3)3 + CH4", "what": "Abstraction in the gas: CH3 takes H from C.", "abbreviations": {"MeCp": "methylcyclopentadienyl, C6H7"}, "about": "One reaction of two uncharged molecules in the gas. The first is a precursor for atomic layer or chemical vapour deposition, a fragment of one or the product of its earlier exchanges, and the other a co-reactant, etchant, by-product or radical that it may meet. Such reactions run where doses overlap, and are only analogues of those on a surface. The reaction was listed by rule, so the same pair may react faster in another way, and its molecules may never have been made. Each is taken as a monomer, though some, such as BH3 and many of Al's, dimerise. Formulas show which atoms are joined, and no multiple bonds.", "method": {"program": "PySCF 2.15.1, in Gaussian basis sets with density fitting. Elements beyond Kr have scalar-relativistic core potentials, and lighter ones no relativity.", "search": "The learned potential OrbMol-v2 searched each molecule's shapes, conformers and spins. It sought the path from random guesses with the bonds half made, and by drawing the free molecules together, and followed each saddle down on both sides. Isomers of one complex are taken to interconvert freely.", "structures": "The lowest few forms of each molecule and the lowest path's saddles were relaxed in ωB97X-D3(BJ), in def2-TZVP with def2-SVP on C and H. So were that path's intermediates, and the reactants' complex and the deepest one where the potential binds them by over 34 kJ/mol, in one whole spin. That functional also gave the harmonic vibrations (by finite differences), the dipoles, the Mayer bond orders and the Hirshfeld charges, whose free atoms are spherical, spin-restricted Hartree–Fock ones.", "energies": "Single points on those structures in def2-TZVPD, with no counterpoise correction. ωB97M-V is the main method, and each molecule has the spin that is lowest in it. Open shells are unrestricted, and so is a singlet saddle, pair's complex or molecule with a partly filled d shell, where ωB97X-D3(BJ) finds that lower. Those states were tested for stability only in that functional, from which the others start. The d⁰ molecules of Cr, Ru and Os were tested too, unless a doubt says otherwise, but are taken as open shells only where all four functionals prefer that by 8 kJ/mol or more, since exact exchange favours it. Other singlet molecules are restricted and untested. r²SCAN has no exact exchange, and usually puts barriers too low. Spin–orbit coupling is left out, but for the levels of free O, OH and halogen atoms, which are from separate first-order PBE0 runs in our DFT code.", "thermal_terms": "Ideal gases at 1 bar, of rigid rotors with unscaled harmonic vibrations, each in one conformer. The entropy of modes under about 100 cm⁻¹ is damped by Grimme's formula. All the methods share these terms.", "rates": "Transition-state theory from the free reactants over each saddle, with Eckart's tunnelling. That is in series with their meeting, as hard spheres 5 Å across, and with the products' parting, by detailed balance with such a meeting (or for a single product, with its falling apart at kT/h). They're forward rates, in the limit of high pressure, with any complex in a steady state. An error of 10 kJ/mol changes one eightfold at 300 °C. The shared entropies' error can be tenfold too, and isn't in the spread."}, "known_errors": ["Against measurements on small molecules, ωB97M-V missed three of our five marks. Its reaction enthalpies are off by 7 kJ/mol on average (8%) in 27 cases with no transition metal, which passed, and by 20 (24%) in 14 with one, which missed. Its 16 rates of abstraction are off threefold on average, which passed. Its 12 other rates are off twentyfold, and their changes between like cases by 106%, which missed. The worst are its only two of transition metals: Ti(NMe2)4 with NH3 is ten million times too slow, for no known reason, and Fe(CO)4 with H2, which changes spin, 20,000 times too fast. Its 20 activation energies are off by 7 kJ/mol (42%), which missed. In that order CCSD(T), which lacks that Ti case, is off by 6%, 16%, elevenfold, eightfold and 21%. Four more cases have no calculated rate. Nearly all the rates are of silanes and germanes, and none is of Mo, W, Ru, Rh or Ir, nor of an exchange between centres, a silylation, an addition to an oxo or a transfer of O.", "In 47 random cases with a rate, most of them small, a separate search from other random starts gave one over ten times higher in 1 (2%), by 300,000 times, and over ten times lower in 2.", "DFT refines only the potential's lowest saddle for a stage, unless that fails. "], "molecules": {"Pt(MeCp)(CH3)3": {"spin": "singlet", "reacting_bonds": ["C–H 1.10 Å, order 0.95"], "charges_e": ["Pt +0.49", "C -0.11"], "dipole_D": 1.75, "symmetry_number": 1}, "CH3": {"spin": "doublet", "dipole_D": 0.0, "symmetry_number": 6}, "Pt(cyclo[C(CH2)CHCHCHCH])(CH3)3": {"spin": "doublet", "charges_e": ["Pt +0.49"], "dipole_D": 1.18, "symmetry_number": 1}, "CH4": {"spin": "singlet", "reacting_bonds": ["C–H 1.10 Å, order 1.00"], "dipole_D": 0.0, "symmetry_number": 12}}, "reaction_enthalpy_at_298_K_kJ_mol": {"ωB97M-V": -51.7, "PW6B95-D3(BJ)": -62.1, "PBE0-D3(BJ)": -56.4, "r²SCAN-D4": -59.2, "range": "10.4 kJ/mol, 18% of their mean size", "signs": "agree"}, "of_which_zero_point_kJ_mol": 4.3, "reaction_entropy_at_298_K_J_mol_K": -7.4, "ωB97M-V_reaction_free_energy_at_1_bar_kJ_mol": {"100 °C": -49.3, "200 °C": -49.1, "300 °C": -48.9, "400 °C": -48.7}, "paths": [{"whole_spin": "doublet", "tries": 208, "path": "The lowest found. A lower one may exist.", "stages": [{"saddle_between": "the reactants' complex and the products' complex, by descents on the potential, whose saddle is like this one", "imaginary_mode_cm-1": "1732i", "enthalpy_over_the_free_reactants_at_298_K_kJ_mol": {"ωB97M-V": 42.7, "PW6B95-D3(BJ)": 30.9, "PBE0-D3(BJ)": 25.7, "r²SCAN-D4": 23.9, "range": "18.8 kJ/mol, 61% of their mean size", "signs": "agree"}, "of_which_zero_point_kJ_mol": -2.9, "entropy_at_298_K_J_mol_K": -133.5, "parting": ["C–H 1.29 Å, order 0.56"], "forming": ["C–H 1.41 Å, order 0.49"], "charge_on_the_first_reactants_atoms_e": 0.01, "spin_on_them": 0.46, "structure_Å": "Pt 0.00 0.00 0.00; C 0.32 -0.52 -1.96; H 0.63 -1.58 -2.01; H -0.62 -0.40 -2.52; H 1.09 0.09 -2.43; C 2.02 -0.28 0.24; H 2.22 -1.35 0.39; H 2.37 0.27 1.12; H 2.59 0.06 -0.64; C 0.48 1.90 -0.58; H 0.56 2.53 0.32; H -0.33 2.30 -1.22; H 1.43 1.95 -1.13; C -2.17 2.02 1.66; H -3.21 1.97 2.44; H -2.53 2.57 0.78; H -1.44 2.60 2.23; C -1.77 0.63 1.40; C -0.84 -0.15 2.15; H -0.30 0.20 3.03; C -0.80 -1.47 1.60; H -0.20 -2.30 1.97; C -1.69 -1.51 0.49; H -1.87 -2.37 -0.15; C -2.28 -0.21 0.35; H -3.02 0.08 -0.39; C -4.32 1.87 3.29; H -5.08 1.37 2.67; H -4.58 2.91 3.56; H -3.96 1.26 4.13"}], "lowest_complexes_found": [{"what": "the reactants' complex", "enthalpy_over_the_free_reactants_at_298_K_kJ_mol": {"ωB97M-V": -3.9, "PW6B95-D3(BJ)": -4.7, "PBE0-D3(BJ)": -4.4, "r²SCAN-D4": -2.5, "range": "2.2 kJ/mol, of values near zero", "signs": "agree"}, "entropy_at_298_K_J_mol_K": -102.1, "parting": ["C–H 1.10 Å, order 0.96"], "forming": ["C–H 2.81 Å, order 0.03"], "charge_on_the_first_reactants_atoms_e": -0.01, "spin_on_them": 0.03}]}], "rates": {"°C": [100, 200, 300, 400], "log10_rate_constant_cm3_per_molecule_and_s": {"ωB97M-V": [-18.5, -17.5, -16.8, -16.3], "PW6B95-D3(BJ)": [-16.9, -16.3, -15.8, -15.4], "PBE0-D3(BJ)": [-16.2, -15.7, -15.3, -15.0], "r²SCAN-D4": [-16.0, -15.5, -15.1, -14.8], "range": [2.5, 2.0, 1.7, 1.5]}, "ωB97M-V_log10_chance_per_collision": [-9.3, -8.4, -7.7, -7.2], "ωB97M-V_limited_at_300_°C_by": "a saddle", "ωB97M-V_tunnelling_factor_at_the_highest_saddle": [9.6, 3.7, 2.4, 1.9]}, "run_times": ["search over shapes, conformers and spins, with the learned potential OrbMol-v2, 2 runs (25 to 26 atoms): 103 to 144 s each on 16 vCPUs (AMD EPYC, Intel Xeon).", "ωB97X-D3(BJ) relaxations and vibrations, and single points in four functionals, in PySCF, 2 runs (25 to 26 atoms): 2,424 to 5,973 s each on 8 vCPUs (AMD EPYC, Intel Xeon).", "search over shapes, conformers and spins, with the learned potential OrbMol-v2, 2 runs (4 to 5 atoms): 9 to 13 s each on 4 vCPUs (AMD EPYC, Intel Xeon).", "ωB97X-D3(BJ) relaxations and vibrations, and single points in four functionals, in PySCF, 2 runs (4 to 5 atoms): 15 to 17 s each on 4 vCPUs (AMD EPYC).", "search for a reaction's path, with the learned potential OrbMol-v2, 2 runs (30 atoms): 1,133 to 1,675 s each on 16 vCPUs (AMD EPYC).", "ωB97X-D3(BJ) saddle search and vibrations, and single points in four functionals, in PySCF (30 atoms): 3,909 s on 8 vCPUs (AMD EPYC).", "ωB97X-D3(BJ) relaxation of a complex, its vibrations, and single points in four functionals, in PySCF (30 atoms): 5,127 s on 8 vCPUs (AMD EPYC)."]}